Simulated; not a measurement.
{"material": "P-6m2 WN(0001) on P31c Si₃N₄(10-10)", "family": "metals on semiconductors and insulators", "design": {"substrate": "Si3N4 P31c", "film": "WN", "fit": 1}, "method": "One abrupt interface between two stoichiometric slabs in vacuum, at 0 K, with the film strained to the substrate. Indices are on the axes of each space group's standard setting. Each crystal was relaxed beforehand in r²SCAN+rVV10 in VASP. The learned potential PET-MAD ranked its faces and endings, and with D3 chose the arrangement, and but for magnetic metals and some other magnets set the film's thinning and inner displacements and each slab's far face, which DFT holds as they are. r²SCAN+rVV10 in our DFT code (PAW, 480 eV, dipole correction) relaxed up to 6 Å on each side of the interface, and the same atoms of each slab alone, for up to three pairs of endings. The values are those of the pair with the highest work of separation less the cost of its two cuts, which is the potential's less what the bare slabs gain in DFT. Band edges are those of the unstrained bulk crystals in HSE06, plus any spin–orbit shift from r²SCAN in VASP, lined up by the atoms' potentials in each slab's middle, and followed to the interface along any field there.", "check_against_measurements": {"summary": "The barriers were compared with published measurements on 249 pairs, whatever face was measured and with a pair's two barriers related by its measured gap, and were 0.45 eV off for electrons and 0.53 for holes (root mean square), with the largest misses on wide gaps. Their differences between two substrates under one metal beat predicting none, though for electrons only narrowly without the gaps of over 5 eV, but those between two metals on one substrate didn't: they were 0.44 eV off against 0.38, though 70% of those measured at 0.2 eV or more had the right sign. The works were compared with those of 62 pairs, mostly from liquid drops on ceramics or glass and then raised by 28% (the median by which the solid metals' calculated surface energies exceed their liquids' measured surface tensions), and were 0.76 J/m² too high on average, most of all on nitrides, SiC and diamond, and their differences were worse than predicting none (1.04 against 0.54 J/m²). The dipole is unchecked. Where two metals' barriers were calculated to differ by 0.65 eV or more, the measured difference was typically a third of that, so a ranking of metals is the calculation's, and may not hold in real contacts. The 25 electron barriers that were calculated at 0.6 eV or less, with 1.5 eV or more for holes, were 0.5 eV too low on average. About a fifth of the library was added after this comparison: most of its magnets, ordered alloys and semimetals, every crystal of over 24 atoms, and those with Pr, Nd or a noble gas. Eleven electron barriers with those metals, seven of them Cr's, were then 0.77 eV off, or 0.43 without Cr on BN, which was 2.2 eV too low. Three more were stopped unfinished.", "properties": {"electron barrier": {"bar": "missed, with an error in a change of substrate of 0.63 eV, against a bar of 0.40 and 1.31 for predicting no change", "least_change_taken_as_resolved": "0.65 eV"}, "hole barrier": {"bar": "missed, with an error in a change of substrate of 0.80 eV, against a bar of 0.40 and 1.71 for predicting no change", "least_change_taken_as_resolved": "0.8 eV"}}, "failed": {"a barrier's change between two metals on one substrate": "an error of 0.44 eV, against a bar of 0.40 and 0.38 for predicting no change", "work of separation": "an error in a change of 1.04 J/m², against a bar of 0.45 and 0.54 for predicting no change"}}, "known_limit": "Against measurements of liquid metals on crystals with a gap, this method's works of separation did worse than predicting no change. They are those of ideal, clean faces, and can be many times the measured ones, above all on diamond, SiC and nitrides.", "warnings": ["Only those faces of Si₃N₄ that have small cells were tried, so it may have one of lower energy.", "Nothing tests how far the two crystals would react in time, or whether this interface could be grown. Other faces, endings or oxygen contents can give very different values."], "caution": "Some of these results are doubtful; see the notes after them.", "substrate": {"formula": "Si3N4", "space_group": "P31c", "lattice_lengths_A": [7.744, 7.744, 5.614], "face": "(10-10)", "cells_in_the_ending": 1, "outer_planes_before_relaxing": "Si, SiN at 0.7 Å, N₄ at 1.2 Å, Si at 1.7 Å (the cut goes through a plane of Si₂, and leaves it partly filled, with Si)", "on_the_relaxed_bare_face": "each element's outermost atom lies at a depth of 0.0 Å for Si and 0.1 Å for N", "hse06_gap_eV": 6.14, "r2scan_rvv10_gap_without_spin_orbit_coupling_eV": 5.31, "spin_orbit_coupling_included": false, "bare_ionisation_energy_eV": 6.66, "bare_electron_affinity_eV": 0.52}, "film": {"formula": "WN", "space_group": "P-6m2", "lattice_lengths_A": [2.845, 2.845, 2.888], "face": "(0001)", "cells_in_the_ending": 1, "outer_planes_before_relaxing": "W, N at 1.4 Å, W at 2.9 Å", "on_the_relaxed_bare_face": "each element's outermost atom lies at a depth of 0.0 Å for W and 1.4 Å for N", "note": "The lattice lengths are the unstrained crystal's, and the bare levels the strained film's.", "bare_work_function_eV": 5.24}, "fit": "12 cells of WN(0001) on 2 of Si₃N₄(10-10), with [1-210] along [0001], in 86.9 Å² and 264 atoms; the film is strained by +4.8% and −1.3% in the plane and −1.2% along its normal", "values": {"electron_barrier_eV": 3.72, "hole_barrier_eV": 2.43, "work_of_separation_J_per_m2": 3.82, "shortest_distance_across_A": 1.94, "interface_dipole_eV": 1.01}, "standard_errors": {"work_of_separation_J_per_m2": 0.09, "electron_barrier_eV": 0.28, "hole_barrier_eV": 0.28, "interface_dipole_eV": 1.16, "shortest_distance_across_A": 0.03}, "definitions": {"electron_barrier_eV": "The substrate's conduction edge less the Fermi level.", "hole_barrier_eV": "The Fermi level less the substrate's valence edge.", "work_of_separation_J_per_m2": "The energy to part the interface into two relaxed slabs, with the film still strained.", "shortest_distance_across_A": "The shortest distance between an atom of the substrate and one of the film.", "interface_dipole_eV": "How far joining raises the film's levels against the substrate's, from where a common vacuum level puts them.", "standard_errors": "Rough allowances for tied endings, a field in a slab, charge in r²SCAN's bands or a semimetal's gap on the k-mesh. They aren't statistical, and leave out the method's own error."}, "search": ["the learned potential PET-MAD, with D3's dispersion, relaxed 64 placings of 4 pairs of endings, and has a work of separation of 2.82 J/m² for this one", "Si₃N₄ ends, before relaxing and in one cell of its face, in Si, SiN at 0.7 Å, N₄ at 1.2 Å, Si at 1.7 Å (the cut goes through a plane of Si₂, and leaves it partly filled, with Si)", "WN ends, before relaxing and in one cell of its face, in W, N at 1.4 Å, W at 2.9 Å"], "other_endings": ["in the same DFT with Si₃N₄ ending in N₂, Si₂N at 0.5 Å, Si at 1.1 Å, Si at 1.7 Å (the cut goes through a plane of N₄, and leaves it partly filled, with N₂), which ranks 0.06 J/m² behind: electron barrier 4.27 eV, hole barrier 1.88 eV, dipole −1.32 eV and work of separation 4.00 J/m², with a bare ionisation energy of 8.44 eV for Si₃N₄ and W–N nearest across (its joined cell's furthest atom, of W, moved 1.10 Å; less sure, for a rearranged bare slab and the start of a reaction or of mixing)", "another pair of endings ties with the first, in this ranking or in the potential's alone, so its values could have come first"], "bonding": "shortest distance across 1.94 Å (W–N, the film's atom first); contacts within 1.17 times their covalent radii and 0.7 Å of both atoms' shortest: W–N 9.2 per nm² at 1.94–2.33 Å, W–Si 13.8 per nm² at 2.36–3.06 Å", "structure": {"cell_A": [[5.614, 0.0, 0.0], [0.0, 15.488, 0.0], [0.0, 0.0, 44.8]], "symbols": "Si Si N N N N N Si Si Si Si N N N N N N Si Si Si Si N N N N N Si Si Si Si N N N N N Si Si Si Si N N N N N N Si Si Si Si N N N N N Si Si Si Si N N N N N Si Si Si Si N N N N N N Si Si Si Si N N N N N Si Si Si Si N N N N N Si Si Si Si N N N N N N Si Si Si Si N N N N N Si Si Si Si N N N N N Si Si Si Si N N N N N N Si Si Si Si N N N N N Si Si Si Si N N N N N Si Si Si Si N N N N N N Si Si Si Si N N N N N Si Si N W N W N W N W N W N W N W N W N W N W N W N W N W N W N W N W N W N W N W N W N W N W N W N W N W N W N W N W N W N W N W N W N W N W N W N W N W N W N W N W N W N W N W N W N W N W N W N W", "substrate_atoms": 168, "positions_from_the_learned_potential_A": [[5.57, 0.75, 7.13], [2.64, 2.34, 7.75], [1.6, 1.05, 7.27], [4.28, 1.63, 7.6], [2.19, 3.83, 7.4], [0.08, 6.88, 7.62], [2.95, 6.31, 7.97], [1.68, 7.31, 8.23], [4.45, 6.42, 8.74], [4.41, 1.58, 9.42], [2.66, 4.72, 8.72], [4.35, 4.86, 9.41], [2.89, 2.3, 9.57], [1.59, 7.73, 9.9], [4.46, 7.7, 9.91], [0.17, 2.43, 9.9], [1.47, 4.97, 10.03], [5.58, 4.11, 10.34], [1.6, 1.61, 10.43], [1.62, 6.41, 10.98], [4.44, 7.4, 11.58], [0.22, 6.51, 12.0], [3.02, 6.5, 11.98], [5.3, 3.87, 12.07], [1.53, 1.69, 12.15], [4.34, 1.16, 12.46], [5.61, 2.3, 12.73], [5.61, 5.22, 13.11], [2.81, 1.35, 13.28], [2.81, 6.17, 13.66], [1.53, 5.03, 13.93], [4.34, 5.56, 14.23], [2.49, 7.74, 14.31], [0.22, 2.66, 14.41], [3.02, 2.63, 14.43], [1.64, 3.56, 14.85], [4.45, 2.56, 15.42], [4.45, 5.5, 15.97], [2.81, 0.22, 16.0], [4.34, 1.03, 16.24], [3.02, 6.32, 16.52], [1.64, 3.87, 16.55], [4.45, 3.87, 16.55], [0.22, 6.32, 16.57], [1.53, 1.03, 16.85], [5.61, 0.22, 17.1], [1.64, 5.5, 17.12], [1.64, 2.56, 17.67], [4.45, 3.56, 18.25], [0.22, 2.63, 18.66], [3.02, 2.66, 18.68], [5.3, 0.0, 18.78], [1.53, 5.56, 18.86], [4.34, 5.03, 19.16], [5.61, 6.17, 19.43], [5.61, 1.35, 19.82], [2.81, 5.22, 19.98], [2.81, 2.3, 20.37], [1.53, 1.16, 20.64], [4.34, 1.68, 20.94], [2.5, 3.89, 21.04], [0.21, 6.5, 21.12], [3.04, 6.48, 21.15], [1.64, 7.4, 21.5], [4.45, 6.44, 22.15], [4.49, 1.67, 22.67], [2.81, 4.14, 22.74], [4.33, 4.97, 23.12], [3.06, 2.48, 23.17], [1.73, 15.44, 23.23], [4.58, 0.03, 23.28], [0.23, 2.54, 23.27], [1.53, 4.94, 23.65], [0.01, 4.13, 24.0], [1.66, 1.63, 23.64], [1.49, 6.5, 24.36], [4.26, 7.51, 24.88], [0.04, 6.64, 25.33], [2.73, 6.91, 25.49], [5.52, 3.87, 25.76], [1.68, 1.63, 25.32], [4.59, 1.21, 25.8], [0.33, 2.26, 26.15], [2.92, 0.85, 26.17], [5.57, 8.5, 7.13], [2.64, 10.08, 7.75], [1.6, 8.8, 7.27], [4.28, 9.38, 7.6], [2.19, 11.58, 7.4], [0.08, 14.63, 7.62], [2.95, 14.06, 7.97], [1.68, 15.06, 8.23], [4.45, 14.17, 8.74], [4.41, 9.33, 9.42], [2.66, 12.46, 8.72], [4.35, 12.6, 9.41], [2.89, 10.05, 9.57], [1.59, 15.47, 9.9], [4.46, 15.45, 9.91], [0.17, 10.17, 9.9], [1.47, 12.72, 10.03], [5.58, 11.85, 10.34], [1.6, 9.36, 10.43], [1.62, 14.16, 10.98], [4.44, 15.14, 11.58], [0.22, 14.25, 12.0], [3.02, 14.25, 11.98], [5.3, 11.62, 12.07], [1.53, 9.43, 12.15], [4.34, 8.9, 12.46], [5.61, 10.05, 12.73], [5.61, 12.97, 13.11], [2.81, 9.09, 13.28], [2.81, 13.92, 13.66], [1.53, 12.77, 13.93], [4.34, 13.3, 14.23], [2.49, 15.49, 14.31], [0.22, 10.41, 14.41], [3.02, 10.37, 14.43], [1.64, 11.3, 14.85], [4.45, 10.3, 15.42], [4.45, 13.24, 15.97], [2.81, 7.97, 16.0], [4.34, 8.77, 16.24], [3.02, 14.07, 16.52], [1.64, 11.62, 16.55], [4.45, 11.62, 16.55], [0.22, 14.07, 16.57], [1.53, 8.77, 16.85], [5.61, 7.97, 17.1], [1.64, 13.24, 17.12], [1.64, 10.3, 17.67], [4.45, 11.3, 18.25], [0.22, 10.37, 18.66], [3.02, 10.41, 18.68], [5.3, 7.74, 18.78], [1.53, 13.3, 18.86], [4.34, 12.77, 19.16], [5.61, 13.92, 19.43], [5.61, 9.09, 19.82], [2.81, 12.97, 19.98], [2.81, 10.05, 20.37], [1.53, 8.9, 20.64], [4.32, 9.42, 20.9], [2.49, 11.64, 21.04], [0.24, 14.24, 21.13], [3.06, 14.24, 21.14], [1.67, 15.15, 21.54], [4.48, 14.2, 22.16], [4.38, 9.44, 22.62], [2.78, 11.9, 22.74], [4.3, 12.74, 23.1], [2.95, 10.23, 23.17], [1.56, 7.75, 23.16], [4.38, 7.81, 23.2], [0.12, 10.36, 23.12], [1.55, 12.66, 23.74], [5.58, 11.9, 23.95], [1.5, 9.43, 23.55], [1.79, 14.21, 24.52], [4.74, 15.16, 24.98], [0.48, 14.37, 25.61], [3.17, 14.62, 25.56], [5.16, 11.59, 25.65], [1.24, 9.42, 25.21], [4.02, 9.0, 25.74], [5.47, 9.89, 26.11], [2.3, 8.57, 26.19], [2.06, 4.73, 37.67], [2.06, 6.39, 36.58], [2.06, 4.57, 35.02], [2.06, 6.25, 33.69], [2.06, 4.55, 32.25], [2.06, 6.32, 30.81], [2.09, 4.66, 29.45], [2.72, 6.4, 27.73], [3.47, 2.15, 37.67], [3.46, 3.81, 36.58], [3.46, 1.99, 35.02], [3.46, 3.67, 33.69], [3.44, 1.97, 32.31], [3.45, 3.72, 30.81], [3.43, 1.99, 29.61], [3.62, 4.04, 27.95], [4.87, 4.73, 37.67], [4.87, 6.39, 36.58], [4.87, 4.57, 35.02], [4.86, 6.25, 33.69], [4.86, 4.54, 32.27], [4.87, 6.31, 30.81], [4.9, 4.62, 29.53], [5.6, 6.58, 27.27], [0.66, 2.15, 37.67], [0.66, 3.81, 36.58], [0.66, 1.99, 35.02], [0.65, 3.67, 33.69], [0.64, 1.97, 32.32], [0.65, 3.71, 30.82], [0.54, 1.99, 29.64], [0.68, 4.26, 27.85], [2.06, 15.06, 37.67], [2.06, 1.23, 36.58], [2.06, 14.89, 35.02], [2.06, 1.09, 33.69], [2.05, 14.87, 32.28], [2.02, 1.1, 30.91], [2.0, 14.91, 29.44], [1.94, 1.28, 28.25], [3.47, 12.48, 37.67], [3.46, 14.14, 36.58], [3.46, 12.31, 35.02], [3.46, 13.99, 33.69], [3.47, 12.31, 32.25], [3.45, 14.06, 30.8], [3.5, 12.47, 29.36], [3.33, 14.16, 27.89], [4.87, 15.06, 37.67], [4.87, 1.23, 36.58], [4.87, 14.89, 35.02], [4.86, 1.09, 33.69], [4.85, 14.86, 32.28], [4.82, 1.08, 30.92], [4.82, 14.96, 29.41], [4.73, 1.22, 28.08], [0.66, 12.48, 37.67], [0.66, 14.14, 36.58], [0.66, 12.31, 35.02], [0.65, 13.99, 33.69], [0.66, 12.31, 32.25], [0.62, 14.03, 30.78], [0.63, 12.43, 29.35], [0.59, 14.25, 27.76], [2.06, 9.9, 37.67], [2.06, 11.56, 36.58], [2.06, 9.73, 35.02], [2.06, 11.41, 33.69], [2.08, 9.74, 32.3], [2.08, 11.57, 30.78], [2.22, 9.85, 29.55], [2.17, 11.47, 28.06], [3.47, 7.31, 37.67], [3.46, 8.97, 36.58], [3.46, 7.15, 35.02], [3.46, 8.83, 33.69], [3.46, 7.13, 32.28], [3.5, 8.87, 30.91], [3.47, 7.22, 29.54], [3.71, 9.13, 28.09], [4.87, 9.9, 37.67], [4.87, 11.56, 36.58], [4.87, 9.73, 35.02], [4.86, 11.41, 33.69], [4.88, 9.73, 32.33], [4.9, 11.55, 30.75], [4.95, 9.76, 29.65], [4.93, 11.9, 27.57], [0.66, 7.31, 37.67], [0.66, 8.97, 36.58], [0.66, 7.15, 35.02], [0.65, 8.83, 33.69], [0.66, 7.13, 32.31], [0.69, 8.87, 30.94], [0.65, 7.24, 29.62], [0.8, 8.97, 28.24]], "relaxed_positions_A": [[5.57, 0.75, 7.13], [2.64, 2.34, 7.75], [1.6, 1.05, 7.27], [4.28, 1.63, 7.6], [2.19, 3.83, 7.4], [0.08, 6.88, 7.62], [2.95, 6.31, 7.97], [1.68, 7.31, 8.23], [4.45, 6.42, 8.74], [4.41, 1.58, 9.42], [2.66, 4.72, 8.72], [4.35, 4.86, 9.41], [2.89, 2.3, 9.57], [1.59, 7.73, 9.9], [4.46, 7.7, 9.91], [0.17, 2.43, 9.9], [1.47, 4.97, 10.03], [5.58, 4.11, 10.34], [1.6, 1.61, 10.43], [1.62, 6.41, 10.98], [4.44, 7.4, 11.58], [0.22, 6.51, 12.0], [3.02, 6.5, 11.98], [5.3, 3.87, 12.07], [1.53, 1.69, 12.15], [4.34, 1.16, 12.46], [5.61, 2.3, 12.73], [5.61, 5.22, 13.11], [2.81, 1.35, 13.28], [2.81, 6.17, 13.66], [1.53, 5.03, 13.93], [4.34, 5.56, 14.23], [2.49, 7.74, 14.31], [0.22, 2.66, 14.41], [3.02, 2.63, 14.43], [1.64, 3.56, 14.85], [4.45, 2.56, 15.42], [4.45, 5.5, 15.97], [2.81, 0.22, 16.0], [4.34, 1.03, 16.24], [3.02, 6.32, 16.52], [1.64, 3.87, 16.55], [4.45, 3.87, 16.55], [0.22, 6.32, 16.57], [1.53, 1.03, 16.85], [5.61, 0.22, 17.1], [1.64, 5.5, 17.12], [1.64, 2.56, 17.67], [4.45, 3.56, 18.25], [0.22, 2.63, 18.66], [3.02, 2.66, 18.68], [5.3, 0.0, 18.78], [1.53, 5.56, 18.86], [4.34, 5.03, 19.16], [5.61, 6.17, 19.43], [5.61, 1.35, 19.82], [2.81, 5.22, 19.98], [2.81, 2.3, 20.37], [1.53, 1.16, 20.64], [4.33, 1.66, 20.92], [2.51, 3.89, 21.04], [0.22, 6.5, 21.12], [3.04, 6.49, 21.15], [1.64, 7.4, 21.53], [4.46, 6.44, 22.16], [4.45, 1.67, 22.66], [2.79, 4.15, 22.74], [4.31, 4.97, 23.11], [3.02, 2.48, 23.15], [1.67, 15.46, 23.23], [4.5, 0.04, 23.28], [0.18, 2.56, 23.2], [1.53, 4.92, 23.71], [-0.03, 4.12, 24.0], [1.6, 1.66, 23.6], [1.58, 6.5, 24.45], [4.45, 7.47, 24.94], [0.21, 6.65, 25.48], [2.89, 6.92, 25.52], [5.31, 3.81, 25.72], [1.6, 1.75, 25.27], [4.48, 1.23, 25.85], [0.27, 2.23, 26.24], [2.76, 0.96, 26.22], [5.57, 8.5, 7.13], [2.64, 10.08, 7.75], [1.6, 8.8, 7.27], [4.28, 9.38, 7.6], [2.19, 11.58, 7.4], [0.08, 14.63, 7.62], [2.95, 14.06, 7.97], [1.68, 15.06, 8.23], [4.45, 14.17, 8.74], [4.41, 9.33, 9.42], [2.66, 12.46, 8.72], [4.35, 12.6, 9.41], [2.89, 10.05, 9.57], [1.59, 15.47, 9.9], [4.46, 15.45, 9.91], [0.17, 10.17, 9.9], [1.47, 12.72, 10.03], [5.58, 11.85, 10.34], [1.6, 9.36, 10.43], [1.62, 14.16, 10.98], [4.44, 15.14, 11.58], [0.22, 14.25, 12.0], [3.02, 14.25, 11.98], [5.3, 11.62, 12.07], [1.53, 9.43, 12.15], [4.34, 8.9, 12.46], [5.61, 10.05, 12.73], [5.61, 12.97, 13.11], [2.81, 9.09, 13.28], [2.81, 13.92, 13.66], [1.53, 12.77, 13.93], [4.34, 13.3, 14.23], [2.49, 15.49, 14.31], [0.22, 10.41, 14.41], [3.02, 10.37, 14.43], [1.64, 11.3, 14.85], [4.45, 10.3, 15.42], [4.45, 13.24, 15.97], [2.81, 7.97, 16.0], [4.34, 8.77, 16.24], [3.02, 14.07, 16.52], [1.64, 11.62, 16.55], [4.45, 11.62, 16.55], [0.22, 14.07, 16.57], [1.53, 8.77, 16.85], [5.61, 7.97, 17.1], [1.64, 13.24, 17.12], [1.64, 10.3, 17.67], [4.45, 11.3, 18.25], [0.22, 10.37, 18.66], [3.02, 10.41, 18.68], [5.3, 7.74, 18.78], [1.53, 13.3, 18.86], [4.34, 12.77, 19.16], [5.61, 13.92, 19.43], [5.61, 9.09, 19.82], [2.81, 12.97, 19.98], [2.81, 10.05, 20.37], [1.53, 8.9, 20.64], [4.32, 9.4, 20.91], [2.5, 11.63, 21.03], [0.22, 14.27, 21.12], [3.05, 14.25, 21.13], [1.65, 15.15, 21.54], [4.46, 14.21, 22.15], [4.44, 9.42, 22.63], [2.81, 11.89, 22.73], [4.33, 12.72, 23.03], [3.02, 10.22, 23.17], [1.63, 7.74, 23.2], [4.47, 7.79, 23.24], [0.21, 10.32, 23.09], [1.57, 12.68, 23.71], [5.62, 11.88, 23.84], [1.58, 9.41, 23.6], [1.68, 14.24, 24.54], [4.62, 15.19, 25.0], [0.36, 14.4, 25.6], [3.04, 14.69, 25.6], [5.14, 11.55, 25.46], [1.4, 9.44, 25.28], [4.23, 8.98, 25.77], [5.64, 10.0, 26.13], [2.48, 8.58, 26.24], [1.9, 4.23, 37.83], [1.9, 5.89, 36.74], [1.89, 4.06, 35.18], [1.89, 5.74, 33.84], [1.9, 4.04, 32.44], [1.9, 5.75, 31.05], [1.93, 4.06, 29.81], [2.98, 6.47, 27.74], [3.3, 1.65, 37.83], [3.3, 3.31, 36.74], [3.3, 1.48, 35.18], [3.3, 3.16, 33.84], [3.28, 1.42, 32.45], [3.31, 3.18, 31.05], [3.27, 1.54, 29.82], [4.62, 4.27, 27.59], [4.7, 4.23, 37.83], [4.7, 5.89, 36.74], [4.7, 4.06, 35.18], [4.7, 5.74, 33.84], [4.7, 4.05, 32.44], [4.7, 5.74, 31.02], [4.7, 4.03, 29.76], [6.0, 6.52, 27.57], [0.49, 1.65, 37.83], [0.49, 3.31, 36.74], [0.49, 1.48, 35.18], [0.49, 3.16, 33.84], [0.47, 1.44, 32.46], [0.47, 3.21, 31.02], [0.37, 1.55, 29.82], [2.11, 4.09, 27.83], [1.9, 14.55, 37.83], [1.9, 0.73, 36.74], [1.89, 14.39, 35.18], [1.89, 0.58, 33.84], [1.89, 14.36, 32.49], [1.86, 0.59, 31.04], [1.9, 14.44, 29.72], [1.78, 1.34, 28.33], [3.3, 11.97, 37.83], [3.3, 13.63, 36.74], [3.3, 11.81, 35.18], [3.3, 13.49, 33.84], [3.26, 11.82, 32.57], [3.31, 13.27, 30.83], [3.45, 12.49, 28.93], [3.17, 14.22, 27.88], [4.7, 14.55, 37.83], [4.7, 0.73, 36.74], [4.7, 14.39, 35.18], [4.7, 0.58, 33.84], [4.68, 14.22, 32.25], [4.66, 0.57, 31.03], [4.65, 14.86, 29.26], [4.53, 1.13, 28.16], [0.49, 11.97, 37.83], [0.49, 13.63, 36.74], [0.49, 11.81, 35.18], [0.49, 13.49, 33.84], [0.53, 11.83, 32.55], [0.48, 13.35, 30.88], [0.31, 12.61, 28.96], [0.46, 14.28, 27.81], [1.9, 9.39, 37.83], [1.9, 11.05, 36.74], [1.89, 9.23, 35.18], [1.89, 10.91, 33.84], [1.94, 9.18, 32.4], [1.97, 10.91, 31.04], [2.92, 10.04, 29.38], [1.8, 11.47, 28.33], [3.3, 6.81, 37.83], [3.3, 8.47, 36.74], [3.3, 6.65, 35.18], [3.3, 8.33, 33.84], [3.31, 6.65, 32.47], [3.26, 8.4, 30.83], [3.29, 6.57, 29.79], [4.17, 9.15, 27.94], [4.7, 9.39, 37.83], [4.7, 11.05, 36.74], [4.7, 9.23, 35.18], [4.7, 10.91, 33.84], [4.7, 9.18, 32.54], [4.82, 11.08, 29.78], [5.05, 9.02, 29.74], [4.71, 12.06, 27.29], [0.49, 6.81, 37.83], [0.49, 8.47, 36.74], [0.49, 6.65, 35.18], [0.49, 8.33, 33.84], [0.49, 6.58, 32.47], [0.55, 8.21, 31.12], [0.49, 6.54, 29.8], [1.22, 8.9, 28.54]], "largest_force_eV_per_A": 0.107}, "notes_on_the_results": {"warnings": ["Alone, the slab of Si₃N₄ has states deep in its gap, as a face that isn't fully reconstructed does. Its bare levels, the dipole and the work may therefore be far from a real surface's, and so may the line-up where the crystals hardly bond.", "The joined cell has rearranged, moving an atom of W in WN by 1.9 Å, and another search could end elsewhere.", "The crystals have begun to react or mix, and the values include that. These atoms have lost at least half of their shortest bonds to their own crystal, and are bonded to the other: 3 W of WN (from N to N) and 1 W of WN (from N to Si)."]}, "run_times": ["structure search with the learned potential PET-MAD and D3 (264 atoms): 1,286 s on 16 vCPUs (AMD EPYC).", "r²SCAN+rVV10 potentials and edges of a bulk crystal in our DFT code (28 atoms): 8 s on 16 vCPUs (AMD EPYC).", "HSE06 band edges of a bulk crystal in our DFT code (28 atoms): 12 s on 16 vCPUs (AMD EPYC).", "r²SCAN+rVV10 relaxation of a slab in our DFT code, 7 runs (96 to 264 atoms): 145 to 4,162 s each on 16 vCPUs (AMD EPYC, Intel Xeon).", "r²SCAN+rVV10 single point of a slab in our DFT code, 5 runs (96 to 264 atoms): 55 to 533 s each on 16 vCPUs (AMD EPYC)."]}